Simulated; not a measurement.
{"series": "Pt clusters on Si(100)-(2×1), with one H on each dimer atom", "what_changes": "the number of atoms", "about": "These values are gathered from the members' own records, and the series may have further members that aren't given here. A pair of members is compared in the methods that have both. The methods disagree on it if two put it in opposite orders, each by more than any stated margin, and it's otherwise too close to tell if one is within that margin. Signs are counted likewise. A percentage is null where the mean size is within the margin. Agreement between methods doesn't show that they're right.", "quantities": [{"quantity": "energy per atom over the bulk metal, in eV", "methods_and_checks": ["Slab DFT in our DFT code, on the lowest flat and heaped clusters that a search with learned potentials and DFT found. Each semilocal method relaxed those, and any hybrid's or VASP's values are single points. A positive binding is a gain. One that breaks or much stretches a bond of the slab counts as reacted, and is used only where no other was found, or where most clusters react. A cluster is heaped if an atom sits on top of others, or stands over 1.2 Å above one and clearly further from the slab, so an upright one counts. Any other is called flat, and can be tilted, puckered or even three-dimensional. Either may be a saddle. This method missed our own marks against measurements. In r²SCAN+rVV10, dimers' binding on metals had a median error of 47% (0.09 eV; always guessing the measured median gives 34%), too strong in 6 of 14, with the right sign in 10 of 11 changes over 0.1 eV. Lone atoms' binding, nearly all on metals, had a median error of 26% (0.53 eV; always guessing the measured median gives 15%), too strong in 21 of 26, with the right sign in 48 of 62 changes over 0.1 eV. Whether the flat cluster of six is the lower gave the observed wetting in 50 of 59 pairs, and wrongly said 'wets' in 9 and 'does not wet' in 0, while guessing that metals alone are wetted gets 50. No nitride, silica or passivated face was among these. The search can miss a form's lowest cluster, and the slab, its mesh or a sheet's cell can be too small. A search of twice the effort from another seed, on 25 random pairs whose surface mostly stays intact, ended over 0.1 eV lower for 8 of 129 structures and as much higher for 1 (by at most 1.2 eV, or 11% of that one's binding against free atoms). It found 6 forms that the first hadn't, and missed 3. With a denser mesh (and a metal one layer thicker) or a wider sheet, the binding per atom of 12 clusters of four against free atoms moved by at most 0.09 eV (2%). Heaped less flat moved by at most 0.11 eV (10% of its mean size), but for one case whose new search missed the lowest heap, by 2.0 eV."], "members": [{"member": "2 atoms", "note": "The cluster that the energies use lies wholly beneath the slab's top layer, so they say nothing of how the metal binds to this surface or wets it. The surface reacts, and a lower structure may well have been missed.", "r²SCAN+rVV10": 0.64, "PBEsol": 0.37}, {"member": "3 atoms", "note": "The surface reacts, and a lower structure may well have been missed.", "r²SCAN+rVV10": 0.38, "PBEsol": 0.19, "rev-vdW-DF2": 0.33}], "agreement": {"margin": 0.04, "all methods": {"on_each_member's_sign": {"agree": 2, "disagree": 0}, "on_each_pair's_order": {"agree": 1, "disagree": 0}}, "PBEsol against r²SCAN+rVV10": {"on_each_member's_sign": {"agree": 2, "disagree": 0}, "on_each_pair's_order": {"agree": 1, "disagree": 0}, "mean_difference": -0.23, "mean_absolute_difference_as_percent_of_the_mean_size": 45.1, "mean_absolute_difference_in_changes_between_members_as_percent_of_their_mean_size": 30.8}}}]}